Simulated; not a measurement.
{"property": "nucleation of a metal on a surface: a small cluster, flat against heaped", "metal": "Au", "atoms": 3, "substrate": "Ta(110)", "series": ["Au clusters on Ta(110), by the number of atoms", "Clusters of 3 atoms on Ta(110), by the metal", "Clusters of 3 Au atoms, by the substrate"], "slab": "The slab was cut from the bulk crystal, and its lowest 48 atoms are held. Its cell has 96 atoms.", "method": "Plane-wave PAW DFT, with a dipole correction, a 3×3 k-mesh and 0.15 eV of Gaussian smearing, from which the energies are extrapolated to none. r²SCAN+rVV10 (cutoff 450 eV) chose the structures. RPBE (420 eV) and PBEsol (420 eV) relaxed those again wherever they give a value, with no wider search. Each of these has its own lattice constant. In the DFT code each final energy had a search for lower electronic states with collinear spins, which doesn't try every magnetic order. There is no spin–orbit, zero-point or thermal term, and no vibrations were calculated. The free atom is in each method's lowest state, which needn't be the real atom's.", "search": "The learned potentials PET-MAD-S v1.6.0 and PET-OMat-S v1.0.0 (with D3) relaxed 200 random, grown and altered starts, and any that split or came within 4.3 Å of its periodic image was dropped. r²SCAN+rVV10 at 450 eV on a 2×2 k-mesh shifted off Γ began to relax 14 of their low structures, and went on with 8, of which 4 had the full settings. A potential also chose some of the relaxations' steps, but every structure here ends on DFT's own forces (at most 0.06 eV/Å, or 0.08 in the other relaxed methods).", "definitions": "A cluster is heaped if an atom sits on top of others, or stands over 1.2 Å above one and clearly further from the slab, so an upright one counts. Any other is called flat, and can be tilted, puckered or even three-dimensional. Either may be a saddle. One under which a bond of the slab has parted counts apart, as reacted. Reactions, alloying and defects weren't searched for. But for their difference, the energies are of the lower of flat and heaped, and a positive binding is a gain.", "known_errors": "This method missed our own marks against measurements. In r²SCAN+rVV10, dimers' binding on metals had a median error of 47% (0.09 eV; always guessing the measured median gives 34%), too strong in 6 of 14, with the right sign in 10 of 11 changes over 0.1 eV. Lone atoms' binding, nearly all on metals, had a median error of 26% (0.53 eV; always guessing the measured median gives 15%), too strong in 21 of 26, with the right sign in 48 of 62 changes over 0.1 eV. Whether the flat cluster of six is the lower gave the observed wetting in 50 of 59 pairs, and wrongly said 'wets' in 9 and 'does not wet' in 0, while guessing that metals alone are wetted gets 50. No nitride, silica or passivated face was among these. A search of twice the effort from another seed, on 25 random pairs of this sort, ended over 0.1 eV lower for 8 of 129 structures and as much higher for 1 (by at most 1.2 eV, or 11% of that one's binding against free atoms). It found 6 forms that the first hadn't, and missed 3. With a denser mesh (and a metal one layer thicker) or a wider sheet, the binding per atom of 12 clusters of four against free atoms moved by at most 0.09 eV (2%). Heaped less flat moved by at most 0.11 eV (10% of its mean size), but for one case whose new search missed the lowest heap, by 2.0 eV.", "energies_eV": {"heaped less flat, for the whole cluster (positive if flat is lower)": {"r²SCAN+rVV10": 1.92, "RPBE": 1.49, "PBEsol": 1.79}, "binding per atom, against lone adatoms": {"r²SCAN+rVV10": -0.03, "RPBE": -0.08, "PBEsol": 0.0}, "binding of the last atom, against a lone adatom": {"r²SCAN+rVV10": -0.02, "RPBE": -0.12, "PBEsol": 0.03}, "energy per atom over the bulk metal": {"r²SCAN+rVV10": -0.91, "RPBE": -1.14, "PBEsol": -0.85}, "binding per atom, against free atoms": {"r²SCAN+rVV10": 4.73, "RPBE": 3.59, "PBEsol": 4.58}}, "agreement_on_the_sign": {"heaped less flat, for the whole cluster (positive if flat is lower)": "all 3 methods agree", "binding per atom, against lone adatoms": "too close to tell, as a value is within 0.04 eV of zero"}, "structures_in_r²SCAN+rVV10": {"surface_cell_ang": [[11.41, -8.07], [7.61, 10.76]], "flat": {"shape": "a line", "raised_atoms": 0, "distances_between_neighbours_ang": [2.95, 2.95], "each_atom's_nearest_in_the_slab_ang": ["Ta 2.68, Ta 2.68, Ta 2.96", "Ta 2.70, Ta 2.70, Ta 3.05, Ta 3.06", "Ta 2.68, Ta 2.68, Ta 2.96, Ta 3.08"], "heights_over_the_clean_slab's_highest_atom_but_H_ang": [2.04, 2.09, 2.04], "largest_move_of_a_slab_atom_but_H_ang": 0.16, "bader_charge_e": -2.07, "atoms'_Hirshfeld_moments_muB": [0.0, 0.0, 0.0], "moment_of_the_cell_muB": 0.0, "work_function_eV": 4.69, "binding_within_the_cluster_lifted_off_and_frozen_eV": 2.88, "binding_of_that_frozen_cluster_to_the_slab_eV": 11.31, "distance_to_its_periodic_image_ang": 9.7, "atoms_from_its_middle_ang": ["Au -2.95 0.02 -0.02", "Au 0.00 0.00 0.04", "Au 2.95 -0.02 -0.02"], "nearest_slab_atoms_ang": ["Ta -3.91 -1.44 -2.05", "Ta 3.92 1.44 -2.05", "Ta 1.80 -1.43 -1.98", "Ta -1.79 1.43 -1.98", "Ta 1.08 1.42 -2.00", "Ta -1.07 -1.43 -2.00", "Ta -4.72 1.34 -1.99", "Ta 4.72 -1.34 -1.99"]}, "heaped": {"shape": "planar", "raised_atoms": 1, "distances_between_neighbours_ang": [2.64, 2.64, 3.17], "each_atom's_nearest_in_the_slab_ang": ["Ta 2.68, Ta 2.68, Ta 2.92", "Ta 4.37", "Ta 2.68, Ta 2.69, Ta 2.91"], "heights_over_the_clean_slab's_highest_atom_but_H_ang": [2.07, 4.19, 2.07], "largest_move_of_a_slab_atom_but_H_ang": 0.11, "bader_charge_e": -1.61, "atoms'_Hirshfeld_moments_muB": [0.0, 0.0, 0.0], "moment_of_the_cell_muB": 0.0, "work_function_eV": 4.95, "binding_within_the_cluster_lifted_off_and_frozen_eV": 3.81, "binding_of_that_frozen_cluster_to_the_slab_eV": 8.46, "distance_to_its_periodic_image_ang": 11.4, "atoms_from_its_middle_ang": ["Au 1.58 -0.10 -0.71", "Au 0.00 0.02 1.41", "Au -1.58 0.08 -0.70"], "nearest_slab_atoms_ang": ["Ta -0.41 1.40 -2.72", "Ta 0.41 -1.42 -2.72", "Ta 2.46 1.39 -2.76", "Ta -2.46 -1.41 -2.76", "Ta -3.30 1.31 -2.71", "Ta 3.30 -1.34 -2.71"]}}, "lone_adatom": {"binding_against_the_free_atom_eV": {"r²SCAN+rVV10": 4.76, "RPBE": 3.68, "PBEsol": 4.58}, "in_r²SCAN+rVV10": {"each_atom's_nearest_in_the_slab_ang": ["Ta 2.67, Ta 2.67, Ta 3.01, Ta 3.03"], "heights_over_the_clean_slab's_highest_atom_but_H_ang": [2.02], "largest_move_of_a_slab_atom_but_H_ang": 0.12, "bader_charge_e": -0.73, "atoms'_Hirshfeld_moments_muB": [0.0], "moment_of_the_cell_muB": 0.0, "work_function_eV": 4.85}}, "free_atom's_unpaired_electrons": {"r²SCAN+rVV10": 1.0, "RPBE": 1.0, "PBEsol": 1.0}, "bulk_metal_cohesive_energy_eV": {"r²SCAN+rVV10": 3.82, "RPBE": 2.46, "PBEsol": 3.73}, "clean_slab_in_r²SCAN+rVV10": {"work_function_eV": 4.99}, "other_runs": "Those of the lone adatom, the clean slab and the other references are in this pair's record of two atoms, and each smaller cluster's in its own.", "run_times": ["search for a cluster's structures on the learned potential PET-MAD-S v1.6.0 (99 atoms): 446 s on 8 vCPUs (AMD EPYC).", "search for a cluster's structures on the learned potential PET-OMat-S v1.0.0 (99 atoms): 169 s on 8 vCPUs (AMD EPYC).", "r²SCAN+rVV10 points of a first look at a cluster (first steps chosen on PET-MAD-S v1.6.0, corrected to them), in the DFT code, 6 runs (99 atoms): 294 to 620 s each on 8 vCPUs (AMD EPYC).", "r²SCAN+rVV10 points of a first look at a cluster (first steps chosen on PET-OMat-S v1.0.0, corrected to them), in the DFT code, 8 runs (99 atoms): 340 to 672 s each on 8 vCPUs (AMD EPYC, Intel Xeon).", "r²SCAN+rVV10 points that relax a cluster (first steps chosen on PET-MAD-S v1.6.0, corrected to them), in the DFT code (99 atoms): 600 s on 8 vCPUs (AMD EPYC).", "r²SCAN+rVV10 points that relax a cluster (first steps chosen on PET-OMat-S v1.0.0, corrected to them), in the DFT code, 2 runs (99 atoms): 461 to 1,016 s each on 8 vCPUs (AMD EPYC).", "r²SCAN+rVV10 points that relax a cluster, with the search for lower states (first steps chosen on PET-OMat-S v1.0.0, corrected to them), in the DFT code, 2 runs (99 atoms): 836 to 871 s each on 32 vCPUs (AMD EPYC).", "r²SCAN+rVV10 points that relax a cluster, with the search for lower states (first steps chosen on PET-MAD-S v1.6.0, corrected to them), in the DFT code, 2 runs (99 atoms): 825 to 1,077 s each on 32 vCPUs (AMD EPYC).", "RPBE points that relax a cluster, with the search for lower states (first steps chosen on PET-OMat-S v1.0.0, corrected to them), in the DFT code (99 atoms): 465 s on 32 vCPUs (AMD EPYC).", "PBEsol points that relax a cluster, with the search for lower states (first steps chosen on PET-OMat-S v1.0.0, corrected to them), in the DFT code (99 atoms): 289 s on 32 vCPUs (AMD EPYC).", "r²SCAN+rVV10 single points of a cluster lifted off its slab, with the search for lower states, in the DFT code, 2 runs (3 atoms): 33 to 89 s each on 8 vCPUs (AMD EPYC, Intel Xeon).", "RPBE points that relax a cluster, with the search for lower states (first steps chosen on PET-MAD-S v1.6.0, corrected to them), in the DFT code (99 atoms): 413 s on 32 vCPUs (AMD EPYC).", "PBEsol points that relax a cluster, with the search for lower states (first steps chosen on PET-MAD-S v1.6.0, corrected to them), in the DFT code (99 atoms): 763 s on 32 vCPUs (Intel Xeon)."]}